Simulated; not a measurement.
{"material": "amorphous Si₄₄Ta₄₀La₁₆ oxynitride with 9% N", "family": "silicate, aluminate and oxynitride glasses", "design": {"Al": 0, "Mg": 0, "Sr": 0, "La": 16, "Y": 0, "Sc": 0, "Ta": 40, "Ti": 0, "nitrogen": 9}, "nominal_atomic_percent": {"Si": 14.53, "Ta": 13.21, "La": 5.28, "O": 60.95, "N": 6.03}, "method": "One small cell of this glass, which a learned potential quenched from the melt. r²SCAN in the DFT code relaxed the atoms without spin, in a cell whose volume the potential had set, and HSE06 was run on the result. A gap lies between a cell's highest filled and lowest empty levels at Γ, so tail and defect states count. The formation energy is from the elements' crystals and O₂ and N₂ molecules, with no correction. The quench is many orders of magnitude faster than any real melt's, and the glass has no hydrogen or pores, so a deposited film may be denser or lighter. This composition may crystallise, unmix or lose nitrogen when it is really melted.", "check_against_measurements": "None of these values has been checked against measurements.", "atoms_in_the_cell": {"La": 4, "N": 5, "O": 50, "Si": 12, "Ta": 11}, "shows_crystalline_order": false, "formation_energy_ev_per_atom": -2.849, "r2scan_gap_ev": 3.487, "hse06_gap_ev": 4.431, "relaxation": {"converged": true, "steps": 25, "energy_change_ev": -0.437, "largest_force_left_ev_per_angstrom": 0.054}, "structure_from_the_learned_potential": {"cubic_cell_side_angstrom": 10.675, "positions_angstrom": {"La": [[2.841, 0.435, 8.83], [6.652, 10.509, 0.506], [5.359, 7.34, 3.102], [9.644, 2.658, 9.682]], "N": [[8.208, 2.291, 1.391], [8.787, 7.305, 6.974], [8.138, 10.258, 6.914], [7.837, 4.688, 10.632], [8.311, 0.319, 3.528]], "O": [[5.564, 1.786, 2.006], [6.989, 7.946, 1.445], [4.026, 8.306, 1.675], [10.528, 1.649, 2.718], [6.796, 5.284, 2.235], [0.678, 2.418, 5.238], [9.59, 6.359, 1.954], [6.512, 2.707, 4.125], [7.562, 1.291, 9.359], [0.239, 4.589, 6.758], [5.132, 0.242, 4.2], [2.058, 0.293, 4.007], [4.341, 7.095, 7.482], [7.966, 4.527, 5.467], [6.642, 8.951, 4.875], [1.589, 6.334, 2.487], [0.594, 2.287, 7.978], [8.394, 7.008, 9.814], [1.436, 8.323, 4.224], [6.938, 9.46, 9.084], [5.557, 3.322, 10.566], [10.249, 6.109, 4.669], [3.078, 6.103, 5.531], [1.984, 4.041, 3.67], [4.183, 7.137, 10.031], [5.354, 4.281, 5.81], [0.248, 8.678, 1.759], [9.295, 10.651, 0.946], [0.622, 3.519, 0.164], [4.047, 5.342, 3.305], [0.936, 0.645, 10.333], [2.114, 8.902, 10.385], [2.064, 8.321, 6.756], [4.919, 1.886, 8.475], [10.047, 9.146, 9.246], [2.89, 4.526, 1.095], [10.371, 10.1, 5.569], [9.182, 8.299, 3.88], [4.479, 9.891, 10.283], [4.195, 4.693, 8.77], [5.31, 10.408, 6.841], [2.595, 3.512, 6.517], [8.696, 4.758, 8.127], [3.908, 2.531, 4.141], [6.336, 6.047, 8.678], [2.301, 2.11, 1.76], [7.02, 2.281, 6.646], [2.403, 0.253, 6.667], [3.045, 2.672, 9.953], [4.183, 8.553, 5.247]], "Si": [[6.761, 3.46, 5.557], [5.318, 9.781, 5.356], [5.259, 1.762, 3.599], [2.125, 3.181, 0.553], [0.978, 3.135, 6.68], [9.078, 1.062, 2.223], [3.685, 8.54, 0.115], [4.507, 3.196, 9.355], [4.733, 6.239, 8.79], [2.595, 5.114, 2.554], [3.355, 7.501, 6.294], [7.803, 5.582, 9.16]], "Ta": [[9.358, 5.592, 6.265], [8.49, 8.743, 8.205], [0.122, 7.352, 3.256], [1.501, 9.792, 5.482], [8.54, 9.755, 4.87], [0.281, 9.672, 0.167], [3.586, 4.291, 5.126], [1.496, 2.001, 3.523], [6.797, 3.499, 1.312], [6.78, 0.733, 7.748], [8.018, 6.388, 1.067]]}}, "structure_relaxed_by_dft": {"cubic_cell_side_angstrom": 10.675, "positions_angstrom": {"La": [[2.798, 0.474, 8.76], [6.664, 10.014, 0.411], [5.434, 7.263, 3.074], [9.604, 2.687, 9.691]], "N": [[8.12, 2.153, 1.326], [8.83, 7.381, 6.93], [7.977, 10.368, 6.88], [7.852, 4.534, 10.614], [8.341, 0.318, 3.522]], "O": [[5.439, 2.141, 2.173], [7.136, 7.775, 1.528], [4.337, 8.473, 1.546], [10.459, 1.723, 2.671], [6.871, 5.123, 2.253], [0.621, 2.424, 5.24], [9.716, 6.145, 2.041], [6.483, 2.542, 4.459], [7.275, 0.954, 9.345], [0.181, 4.607, 6.747], [5.066, 0.243, 4.101], [1.913, 0.287, 3.959], [4.439, 7.174, 7.477], [7.869, 4.689, 5.418], [6.619, 8.982, 4.804], [1.74, 6.414, 2.534], [0.526, 2.291, 7.974], [8.635, 6.792, 9.981], [1.383, 8.354, 4.297], [7.136, 8.862, 9.193], [5.522, 3.265, 10.465], [10.25, 6.155, 4.681], [3.072, 6.166, 5.59], [1.967, 4.073, 3.701], [4.203, 7.099, 10.035], [5.292, 4.341, 5.869], [0.275, 8.609, 1.718], [9.374, 10.585, 0.947], [0.6, 3.49, 0.162], [4.076, 5.304, 3.329], [0.998, 0.627, 10.38], [2.165, 8.888, 10.43], [2.161, 8.471, 6.807], [4.801, 2.005, 8.276], [10.122, 9.233, 9.175], [2.857, 4.531, 1.097], [10.308, 10.065, 5.726], [9.225, 8.336, 3.831], [4.528, 9.829, 10.014], [4.188, 4.745, 8.717], [5.257, 10.495, 6.733], [2.509, 3.56, 6.539], [8.696, 4.779, 8.082], [3.85, 2.539, 4.32], [6.394, 6.043, 8.78], [2.278, 2.149, 1.796], [7.152, 2.614, 6.928], [2.294, 0.413, 6.621], [3.012, 2.701, 9.925], [4.182, 8.566, 5.19]], "Si": [[6.735, 3.574, 5.673], [5.288, 9.804, 5.272], [5.196, 1.835, 3.727], [2.108, 3.182, 0.55], [0.896, 3.149, 6.68], [9.058, 1.018, 2.165], [3.754, 8.548, 0.023], [4.448, 3.235, 9.283], [4.798, 6.266, 8.774], [2.625, 5.109, 2.577], [3.394, 7.574, 6.313], [7.87, 5.534, 9.22]], "Ta": [[9.342, 5.645, 6.235], [8.577, 8.88, 8.06], [0.194, 7.379, 3.224], [1.441, 9.866, 5.515], [8.521, 9.728, 4.825], [0.325, 9.651, 0.127], [3.519, 4.331, 5.183], [1.409, 2.018, 3.515], [6.748, 3.412, 1.244], [6.642, 0.929, 7.63], [8.166, 6.213, 1.135]]}}, "run_times": ["a learned potential's quench at 7 K/ps in LAMMPS, 4 melts to a run, 4 runs (400 atoms): 3,141 to 3,198 s each on 4 vCPUs (AMD EPYC).", "a learned potential's quench of 6 small cells in LAMMPS (82 atoms): 239 s on 4 vCPUs (AMD EPYC).", "r²SCAN relaxation, 6 runs (81 to 82 atoms): 103 to 254 s each on 16 vCPUs (Intel Xeon).", "r²SCAN single point, 6 runs (81 to 82 atoms): 5 to 16 s each on 16 vCPUs (AMD EPYC, Intel Xeon).", "HSE06 single point, 6 runs (81 to 82 atoms): 23 to 39 s each on 16 vCPUs (Intel Xeon)."]}